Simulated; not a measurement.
{"formula": "Cs2(AsF6)F2", "space_group": "C2/m", "property": "magnetic ordering temperature, exchange couplings and magnons", "method": {"name": "r²SCAN linear response, with a classical Monte Carlo", "program": "The DFT code and UppASD 6.0.2", "known_error": "Our tests had too few crystals with such spins to give its error."}, "notes": ["These values belong to the calculated collinear order, which may well not be the real one, and another order would have others.", "The spins are turned slightly, with all the electrons free to relax, and the energy is mapped on E = −Σ J e·e over pairs of unit vectors, so a positive J favours parallel spins.", "The response is on a k-mesh of 90 points, with 122 empty bands and a smearing of 0.05 eV.", "The Curie–Weiss temperature is much rougher than an ordering temperature, and can have the wrong sign where couplings compete.", "With the same couplings, quantum spins S would have mean-field and Curie–Weiss temperatures (S + 1)/S times as large as these classical ones.", "An element's sites are numbered as they come in the structure.", "The remaining notes are on the crystal's structure and ground state.", "Where the moments lie on non-metals, the gap in r²SCAN can be far narrower than a hybrid functional's.", "r²SCAN can choose the wrong magnetic order, or give one to a crystal that really has none."], "caution": "Some of these results are doubtful; see the notes after them.", "values": {"curie_temperature_K": null}, "structure": {"cell": {"a": 11.879, "b": 8.474, "c": 5.292, "beta": 112.93}, "sites": [["Cs", "4i", 0.3221, 0, 0.7124], ["As", "2a", 0, 0, 0], ["F", "4i", 0.0833, 0, 0.7952], ["F", "4i", 0.4357, 0, 0.3129], ["F", "8j", 0.0967, 0.1453, 0.2065]], "relaxed_in": "r²SCAN", "starting_structure": "a guess, made by putting other elements into a known structure and scaling its cell"}, "ground_state": {"method": "r²SCAN", "program": "dft", "energy_above_hull_meV_per_atom": 47, "magnetic_order": "ferromagnetic", "kind_of_order_is_decided_in_this_method": false}, "notes_on_the_results": {"notes": ["None of the figures below is given as a value, since its spins lie on molecules or small clusters, whose atoms turn together, and the model takes each atom for a spin of its own.", "In this calculation it is an insulator. Its spins are F2 0.50 μB, with what they induce around them.", "The chief couplings in meV, each with the first atom's number of such neighbours: F2–F2 +348.2 (1 at 1.97 Å), −0.6 (1 at 4.15 Å), +0.34 (2 at 5.29 Å).", "All of one atom's couplings add up to: F2 +348 meV. The model fades them out between 7 and 14 Å, and each sum is of the faded ones, though the chief couplings are given whole.", "This order isn't quite stable in the model, but cooling it in UppASD finds nothing that is lower by a thousandth of its energy.", "In a classical Monte Carlo (UppASD) it is disordered even at a twenty-fifth of the 1350 K of mean field, so no ordering temperature or magnons are given. Its couplings of over a twentieth of the strongest join the spins only into small groups. The Curie–Weiss temperature is +1350 K for these classical spins.", "The remaining notes are on the crystal's structure and ground state.", "The magnetic order is undecided, since the lowest states are too close to rank with confidence."]}, "run_times": {"this_property": ["r²SCAN single point (11 atoms, 72 k-points, spin-polarised, light settings): 19 s on 4 vCPUs (Intel Xeon).", "r²SCAN single point with exchange couplings (11 atoms, 90 k-points, spin-polarised): 3.6 min on 16 vCPUs (Intel Xeon).", "UppASD, classical Heisenberg Monte Carlo temperature scan with the model's ground state and spin waves (2 spins and 85 couplings per cell, supercells of some thousands of spins): 9 s on 16 vCPUs (AMD EPYC).", "Together these used 62 vCPU-minutes."]}}